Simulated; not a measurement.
{"property": "segregation of a dopant, solute or vacancy to a planar fault", "host": "GaP", "host_structure": "zinc-blende", "fault": "antiphase boundary on (1 1 0)", "guest": "Be on a site of Ga, at a charge of −1", "series": ["Guests on sites of Ga at the antiphase boundary on (1 1 0) in zinc-blende GaP"], "definition": "A segregation energy is that of the cell with the guest at a site, less that with it at the reference, 8.7 Å from the fault's middle. A negative one means that the fault binds the guest. The two elements change places across the boundary, so that as built like atoms bond, as many of each. As the clean fault relaxed, its two sides moved 0.4 Å sideways from the ideal structure's. The cell has a uniform background of opposite charge, and no free carriers. The record is for this charge alone, which needn't be the stable one.", "method": "r²SCAN in VASP 6.6.1, with plane waves and PAW, in a fixed periodic cell of 216 sites, in which the faults lie 17 Å apart and the guest 10.9 Å from its images. The learned potential PET-MAD, which knows no charge, relaxed 20 starts, with the guest or its neighbours pushed off each site. r²SCAN relaxed every atom, from each ideal site, shaken and without symmetry. It took the PAW files P, Ga and Be, and our own optimiser moved the atoms. Any Bader charges are critic2's, on VASP's grid, and any moments are within the PAW spheres. The plane waves had a cutoff of 350 eV, with Gaussian smearing of 0.01 eV, and energies are taken to zero width. The k-mesh was 2×2×1, shifted off Γ. Each final structure was run with and without spin, unless it had closed shells and a gap of over 0.4 eV, and the lower state kept. HSE06 and PBEsol repeated the main sites as single points on r²SCAN's structures, at 350 and 350 eV. The structures were scaled by 1.001 for PBEsol, which brings the pure host to that functional's own volume. HSE06 began from r²SCAN's spin, at the one k-point (¼, ¼, ¼) and with a coarser grid for the orbitals, and its energies add r²SCAN's change from those to its own mesh and grid. There is no spin–orbit coupling, and no vibration or temperature. Neighbours are listed out to 2.89 Å, or to 1.22 times the nearest one's distance if that is more. The clean fault's and the perfect crystal's values are from smaller cells, with their own meshes and cutoffs. VASP's warning BRMIX is harmless where it comes from starting a charged cell with neutral atoms' densities.", "known_errors": "No segregation energy has been checked against a measurement. Wider or longer cells moved ten guests' energies by 0.003 eV (3%) on average, and at most by 0.019. A search with about three times the starts, and harder shakes, changed one of 32 cases drawn at random by over 0.01 eV: an interstitial H, by 0.08. None of those guests had a lone pair. Any checks and tests that are quoted were made in another program, our DFT code, on like cells. On 33 cases in semiconductors, the two programs' segregation energies differed on average by 0.005 eV (2%) in r²SCAN and 0.004 (2%) in HSE06, and at most by 0.04 of 1.5 eV.", "segregation_energy_on_the_site_nearest_the_fault's_middle_eV": {"r2SCAN": 0.302, "HSE06": 0.298, "PBEsol": 0.262}, "agreement": "The methods agree on the sign. They span 0.04, or 14% of their mean size.", "lowest_site_near_the_fault": {"height_ang": -4.86, "segregation_energy_eV": {"r2SCAN": -0.006, "HSE06": -0.007, "PBEsol": -0.008}}, "sites": [{"height_ang": -0.92, "segregation_energy_eV": {"r2SCAN": 0.302, "HSE06": 0.298, "PBEsol": 0.262}, "r2SCAN": {"without_the_guest": {"neighbours_ang": "1 P at 2.362, 2 P at 2.398, 1 Ga at 2.407"}, "neighbours_ang": "1 P at 2.175, 2 P at 2.206, 1 Ga at 2.280", "move_off_the_site_ang": 0.14, "bader_charge_e": 1.5, "gap_on_a_mesh_that_misses_the_band_edges_eV": 1.33}}, {"height_ang": -2.88, "segregation_energy_eV": {"r2SCAN": 0.021, "HSE06": 0.021, "PBEsol": 0.027}, "r2SCAN": {"without_the_guest": {"neighbours_ang": "2 P at 2.364, 1 P at 2.380, 1 P at 2.406"}, "neighbours_ang": "2 P at 2.208, 1 P at 2.228, 1 P at 2.260", "move_off_the_site_ang": 0.0, "bader_charge_e": 1.6, "gap_on_a_mesh_that_misses_the_band_edges_eV": 1.43}}, {"height_ang": -4.86, "segregation_energy_eV": {"r2SCAN": -0.006, "HSE06": -0.007, "PBEsol": -0.008}, "r2SCAN": {"without_the_guest": {"neighbours_ang": "1 P at 2.353, 1 P at 2.359, 2 P at 2.367"}, "neighbours_ang": "1 P at 2.193, 1 P at 2.202, 2 P at 2.218", "move_off_the_site_ang": 0.01, "bader_charge_e": 1.6, "gap_on_a_mesh_that_misses_the_band_edges_eV": 1.5}}, {"height_ang": -6.76, "segregation_energy_eV": {"r2SCAN": 0.023}, "r2SCAN": {"without_the_guest": {"neighbours_ang": "2 P at 2.367, 2 P at 2.375"}, "neighbours_ang": "2 P at 2.213, 1 P at 2.221, 1 P at 2.226", "move_off_the_site_ang": 0.0, "bader_charge_e": 1.6, "gap_on_a_mesh_that_misses_the_band_edges_eV": 1.58}}, {"height_ang": 8.7, "role": "the reference", "stands_at_eV": 0.0, "r2SCAN": {"without_the_guest": {"neighbours_ang": "2 P at 2.361, 2 P at 2.368"}, "neighbours_ang": "2 P at 2.205, 2 P at 2.217", "move_off_the_site_ang": 0.0, "bader_charge_e": 1.6, "gap_on_a_mesh_that_misses_the_band_edges_eV": 1.66}}], "clean_fault_r2SCAN": {"energy_mJ_per_m2": 569, "expansion_along_the_normal_ang": 0.016, "volume_for_each_site_ang3": 20.44}, "perfect_crystal_r2SCAN": {"space_group": "F-43m (216)", "unstrained_cell_to_which_the_indices_refer": {"a_ang": 5.466, "b_ang": 5.466, "c_ang": 5.466, "alpha": 90.0, "beta": 90.0, "gamma": 90.0}, "bulk_modulus_at_fixed_shape_and_sites_GPa": 91, "unstrained_gap_on_its_own_denser_mesh_eV": 1.9}, "structures_r2SCAN": {"about": "The atoms are those nearest the guest, in Å from it, with z along the fault's normal.", "cell_ang": [[0.0, 10.933, 0.0], [-11.596, 0.0, 0.0], [0.0, 0.0, 34.819]], "at_a_height_of_-0.92_ang": ["Be 0.000 0.000 0.000", "P 0.000 -1.250 -1.779", "P 1.827 1.236 0.063", "P -1.826 1.236 0.063", "Ga 0.000 -1.484 1.732", "P 1.920 2.381 1.959", "P -1.920 2.381 1.959", "Ga 1.893 -2.656 -1.826", "Ga -1.893 -2.656 -1.826", "Ga 0.000 -0.005 -3.768", "Ga -1.924 2.734 -1.805", "Ga 1.925 2.734 -1.805", "Ga 3.826 -0.084 0.102", "Ga -3.825 -0.084 0.102", "P 0.000 -0.425 3.905", "P 1.895 -3.026 1.975", "P -1.895 -3.026 1.975", "Ga 0.000 3.810 1.939"], "at_the_reference": ["Be 0.000 0.000 0.000", "P 0.000 1.281 1.794", "P 0.000 1.281 -1.795", "P -1.813 -1.275 -0.001", "P 1.814 -1.275 0.000", "Ga 0.001 0.023 3.775", "Ga 0.001 0.023 -3.776", "Ga -1.887 2.689 1.919", "Ga 1.887 2.689 -1.920", "Ga 1.888 2.689 1.919", "Ga -1.886 2.689 -1.920", "Ga -1.919 -2.694 -1.887", "Ga -1.919 -2.695 1.885", "Ga 1.920 -2.695 -1.886", "Ga 1.921 -2.695 1.886", "Ga -3.820 -0.029 -0.001", "Ga 3.821 -0.030 -0.001"]}, "run_times": ["r²SCAN relaxation of the perfect crystal, in VASP (2 atoms): 101 s on 16 vCPUs (AMD EPYC).", "a search of a boundary's structures on the learned potential PET-MAD (36 atoms): 53 s on 16 vCPUs (AMD EPYC).", "r²SCAN relaxation of a fault, with single points of it and of the perfect crystal, in VASP (36 atoms): 2,203 s on 32 vCPUs (AMD EPYC).", "a search of a guest's sites and forms on the learned potential PET-MAD (216 atoms): 91 s on 16 vCPUs (AMD EPYC).", "r²SCAN runs of the wide cell without a guest, in VASP, 2 runs (216 atoms): 293 to 2,933 s each on 32 vCPUs (AMD EPYC).", "r²SCAN relaxation and single point of a guest at one site, in VASP, 5 runs (216 atoms): 1,403 to 3,147 s each on 32 vCPUs (AMD EPYC).", "HSE06 single points on r²SCAN's structures, in VASP, 4 runs (216 atoms): 1,837 to 3,089 s each on 32 vCPUs (AMD EPYC, Intel Xeon).", "PBEsol search for the perfect crystal's volume, in VASP (2 atoms): 11 s on 16 vCPUs (AMD EPYC).", "PBEsol single points on r²SCAN's structures, in VASP, 4 runs (216 atoms): 268 to 822 s each on 32 vCPUs (AMD EPYC)."]}